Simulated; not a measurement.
{"formula": "CsPO2Cl2", "space_group": "Pnma", "property": "Bader charges", "method": {"name": "r²SCAN, with Bader's analysis of the density", "program": "our DFT code", "known_error": "In our tests on over 100 crystals, our DFT code's and VASP's mean charges of an element differed by 0.01 e in the median, and by about 0.3 e at most, in perchlorates, where our DFT code's match a calculation with all the electrons."}, "notes": ["A Bader charge is not an oxidation state: in a salt it's usually smaller, and in an alloy it also counts how the atoms share the space.", "Our own script averages the atoms' charges, and gives any maximum of the density on a bond between two like atoms of a non-metal or metalloid to those atoms.", "The remaining notes are on the crystal's structure and ground state.", "The gap in r²SCAN is typically 20 to 30% too narrow, by our tests."], "structure": {"cell": {"a": 9.937, "b": 6.622, "c": 8.695}, "sites": [["Cs", "4c", 0.1309, 0.25, 0.1695], ["P", "4c", 0.1026, 0.25, 0.7208], ["O", "8d", 0.1056, 0.0534, 0.8013], ["Cl", "4c", 0.2559, 0.25, 0.5594], ["Cl", "4c", 0.4384, 0.25, 0.9263]], "relaxed_in": "r²SCAN", "starting_structure": "a guess, made by putting other elements into another crystal's structure, and relaxing or resizing it with learned potentials"}, "values": {"mean_charges_e": {"Cs": 0.92, "P": 3.4, "O": -1.51, "Cl": -0.64}, "mean_basin_volumes_Å3": {"Cs": 37.4, "P": 4.5, "O": 20.1, "Cl": 30.5}}, "ground_state": {"method": "r²SCAN", "program": "our DFT code", "energy_above_hull_meV_per_atom": 0, "magnetic_order": "none"}, "run_times": {"this_property": ["Our DFT code, r²SCAN single point with Bader charges (24 atoms, 72 k-points): 10 s on 16 vCPUs (AMD EPYC)."]}}